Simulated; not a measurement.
{"formula": "PtV2Te6", "space_group": "C2/m", "property": "Bader charges", "method": {"name": "r²SCAN+rVV10, with Bader's analysis of the density", "program": "our DFT code", "known_error": "In our tests on over 100 crystals, our DFT code's and VASP's mean charges of an element differed by 0.01 e in the median, and by about 0.3 e at most, in perchlorates, where our DFT code's match a calculation with all the electrons."}, "notes": ["Sites are numbered by element in the order of the structure's list, and are given only where an element's atoms differ by 0.05 e or more.", "A Bader charge is not an oxidation state: in a salt it's usually smaller, and in an alloy it also counts how the atoms share the space.", "Our own script averages the atoms' charges, and gives any maximum of the density on a bond between two like atoms of a non-metal or metalloid to those atoms.", "Electrons between the atoms, as in an electride, count as an atom's unless the density has a maximum there.", "The values leave out spin–orbit coupling."], "caution": "The crystal's structure or ground state is in some doubt; see the notes after the results.", "structure": {"cell": {"a": 13.454, "b": 3.461, "c": 11.034, "beta": 116.5}, "sites": [["Pt", "2a", 0, 0, 0], ["V", "4i", 0.3262, 0, 0.7107], ["Te", "4i", -0.0039, 0, 0.7606], ["Te", "4i", 0.2161, 0, 0.1277], ["Te", "4i", 0.3351, 0, 0.4574]], "relaxed_in": "r²SCAN+rVV10", "starting_structure": "a guess, made by putting other elements into a structure that a learned potential had relaxed, and scaling its cell"}, "values": {"mean_charges_e": {"Pt": -0.42, "V": 1.12, "Te": -0.3}, "charges_of_unlike_sites_e": {"Te1": -0.25, "Te2": -0.25, "Te3": -0.41}, "mean_basin_volumes_Å3": {"Pt": 22.9, "V": 11.0, "Te": 30.8}}, "ground_state": {"method": "r²SCAN+rVV10", "program": "our DFT code", "energy_above_hull_meV_per_atom": 191, "magnetic_order": "antiferromagnetic"}, "notes_on_the_results": {"notes": ["The remaining notes are on the crystal's structure and ground state.", "DFT often gives a metal weak moments that the real one lacks, so this one's may not be real."]}, "run_times": {"this_property": ["Our DFT code, r²SCAN+rVV10 single point with Bader charges (18 atoms, 216 k-points, spin-polarised): 96 s on 16 vCPUs (AMD EPYC)."]}}